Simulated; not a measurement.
{"material": "Pnma TiSi(110) on Fddd Sc₂S₃(001)", "family": "metals on semiconductors and insulators", "design": {"substrate": "Sc2S3", "film": "TiSi", "fit": 1}, "method": "One abrupt interface between two stoichiometric slabs in vacuum, at 0 K, with the film strained to the substrate. Indices are on the axes of each space group's standard setting. Each crystal was relaxed beforehand in r²SCAN+rVV10 in VASP. The learned potential PET-MAD ranked its faces and endings, and with D3 chose the arrangement, and but for magnetic metals and some other magnets set the film's thinning and inner displacements and each slab's far face, which DFT holds as they are. r²SCAN+rVV10 in our DFT code (PAW, 480 eV, dipole correction) relaxed up to 6 Å on each side of the interface, and the same atoms of each slab alone, for up to three pairs of endings. The values are those of the pair with the highest work of separation less the cost of its two cuts, which is the potential's less what the bare slabs gain in DFT. Band edges are those of the unstrained bulk crystals in HSE06, plus any spin–orbit shift from r²SCAN in VASP, lined up by the atoms' potentials in each slab's middle, and followed to the interface along any field there.", "check_against_measurements": {"summary": "The barriers were compared with published measurements on 249 pairs, whatever face was measured and with a pair's two barriers related by its measured gap, and were 0.45 eV off for electrons and 0.53 for holes (root mean square), with the largest misses on wide gaps. Their differences between two substrates under one metal beat predicting none, though for electrons only narrowly without the gaps of over 5 eV, but those between two metals on one substrate didn't: they were 0.44 eV off against 0.38, though 70% of those measured at 0.2 eV or more had the right sign. The works were compared with those of 62 pairs, mostly from liquid drops on ceramics or glass and then raised by 28% (the median by which the solid metals' calculated surface energies exceed their liquids' measured surface tensions), and were 0.76 J/m² too high on average, most of all on nitrides, SiC and diamond, and their differences were worse than predicting none (1.04 against 0.54 J/m²). The dipole is unchecked. Where two metals' barriers were calculated to differ by 0.65 eV or more, the measured difference was typically a third of that, so a ranking of metals is the calculation's, and may not hold in real contacts. The 25 electron barriers that were calculated at 0.6 eV or less, with 1.5 eV or more for holes, were 0.5 eV too low on average. About a fifth of the library was added after this comparison: most of its magnets, ordered alloys and semimetals, every crystal of over 24 atoms, and those with Pr, Nd or a noble gas. Eleven electron barriers with those metals, seven of them Cr's, were then 0.77 eV off, or 0.43 without Cr on BN, which was 2.2 eV too low. Three more were stopped unfinished.", "properties": {"electron barrier": {"bar": "missed, with an error in a change of substrate of 0.63 eV, against a bar of 0.40 and 1.31 for predicting no change", "least_change_taken_as_resolved": "0.65 eV"}, "hole barrier": {"bar": "missed, with an error in a change of substrate of 0.80 eV, against a bar of 0.40 and 1.71 for predicting no change", "least_change_taken_as_resolved": "0.8 eV"}}, "failed": {"a barrier's change between two metals on one substrate": "an error of 0.44 eV, against a bar of 0.40 and 0.38 for predicting no change", "work of separation": "an error in a change of 1.04 J/m², against a bar of 0.45 and 0.54 for predicting no change"}}, "known_limit": "Against measurements of liquid metals on crystals with a gap, this method's works of separation did worse than predicting no change. They are those of ideal, clean faces, and can be many times the measured ones, above all on diamond, SiC and nitrides. Our DFT code often warns that a k-mesh, which is shifted off Γ, lacks the crystal's symmetry. For 107 bulk crystals with that warning, the HSE06 gaps were within 0.1 eV of VASP's. Its effect on the slabs is untested.", "warnings": ["Nothing tests how far the two crystals would react in time, or whether this interface could be grown. Other faces, endings or oxygen contents can give very different values."], "substrate": {"formula": "Sc2S3", "space_group": "Fddd", "lattice_lengths_A": [7.385, 10.382, 22.053], "face": "(001)", "cells_in_the_ending": 1, "outer_planes_before_relaxing": "ScS₂, Sc₂S₂ at 1.8 Å", "on_the_relaxed_bare_face": "each element's outermost atom lies at a depth of 0.0 Å for S and 0.3 Å for Sc", "hse06_gap_eV": 1.93, "r2scan_rvv10_gap_without_spin_orbit_coupling_eV": 1.31, "spin_orbit_coupling_included": false, "bare_ionisation_energy_eV": 6.01, "bare_electron_affinity_eV": 4.08}, "film": {"formula": "TiSi", "space_group": "Pnma", "lattice_lengths_A": [6.5, 3.627, 4.988], "face": "(110)", "cells_in_the_ending": 1, "outer_planes_before_relaxing": "Si, Ti at 0.4 Å, Ti at 0.9 Å, Si₂ at 1.4 Å (the cut goes through a plane of Si₂, and leaves it partly filled, with Si)", "on_the_relaxed_bare_face": "each element's outermost atom lies at a depth of 0.0 Å for Si and 0.6 Å for Ti", "note": "The lattice lengths are the unstrained crystal's, and the bare levels the strained film's.", "bare_work_function_eV": 4.38}, "fit": "2 cells of TiSi(110) on 2 of Sc₂S₃(001), with [1-10] along [100], in 76.7 Å² and 144 atoms; the film is strained by +4.1% and −0.8% in the plane and −0.6% along its normal", "values": {"electron_barrier_eV": 0.39, "hole_barrier_eV": 1.54, "work_of_separation_J_per_m2": 1.32, "shortest_distance_across_A": 2.44, "interface_dipole_eV": -0.09}, "standard_errors": {}, "definitions": {"electron_barrier_eV": "The substrate's conduction edge less the Fermi level.", "hole_barrier_eV": "The Fermi level less the substrate's valence edge.", "work_of_separation_J_per_m2": "The energy to part the interface into two relaxed slabs, with the film still strained.", "shortest_distance_across_A": "The shortest distance between an atom of the substrate and one of the film.", "interface_dipole_eV": "How far joining raises the film's levels against the substrate's, from where a common vacuum level puts them."}, "search": ["the learned potential PET-MAD, with D3's dispersion, relaxed 32 placings of 2 pairs of endings, and has a work of separation of 1.56 J/m² for this one", "Sc₂S₃ ends, before relaxing and in one cell of its face, in ScS₂, Sc₂S₂ at 1.8 Å", "TiSi ends, before relaxing and in one cell of its face, in Si, Ti at 0.4 Å, Ti at 0.9 Å, Si₂ at 1.4 Å (the cut goes through a plane of Si₂, and leaves it partly filled, with Si)"], "other_endings": ["in the same DFT with TiSi ending in Ti, Si₂ at 0.6 Å, Ti at 1.1 Å, Ti at 1.6 Å, which ranks 0.13 J/m² behind: electron barrier 0.27 eV, hole barrier 1.66 eV, dipole −0.21 eV and work of separation 1.11 J/m², with a bare work function of 4.15 eV for TiSi and Ti–S nearest across (its joined cell's furthest atom, of Si, moved 0.30 Å; less sure, for charge in r²SCAN's own bands)"], "bonding": "shortest distance across 2.44 Å (Ti–S, the film's atom first); contacts within 1.17 times their covalent radii and 0.7 Å of both atoms' shortest: Ti–S 7.8 per nm² at 2.44–2.84 Å, Si–Sc 5.2 per nm² at 2.64–3.27 Å, Ti–Sc 1.3 per nm² at 3.18 Å", "structure": {"cell_A": [[-4.281, 6.018, 0.0], [-8.46, -6.018, 0.0], [0.0, 0.0, 48.0]], "symbols": "Sc S S Sc S S Sc S S Sc Sc S S Sc S S Sc S S Sc Sc S S Sc S S Sc S S Sc Sc S S Sc S S Sc S S Sc Sc S S Sc S S Sc S S Sc Sc S S Sc S S Sc S S Sc Sc S S Sc S S Sc S S Sc Sc S S Sc S S Sc S S Sc Si Ti Ti Si Si Ti Ti Si Si Ti Ti Si Si Ti Ti Si Si Ti Ti Si Si Ti Ti Si Si Ti Ti Si Si Ti Ti Si Si Ti Ti Si Si Ti Ti Si Si Ti Ti Si Si Ti Ti Si Si Ti Ti Si Si Ti Ti Si Si Ti Ti Si Si Ti Ti Si", "substrate_atoms": 80, "positions_from_the_learned_potential_A": [[-10.6, -3.0, 7.33], [-8.63, -1.59, 7.06], [-4.11, 1.59, 7.07], [-7.42, -3.01, 8.8], [-1.09, 1.5, 8.93], [-11.66, -1.5, 8.93], [-9.56, 0.0, 8.84], [-4.24, 1.57, 10.67], [-8.5, -1.57, 10.67], [-2.14, 3.01, 10.78], [-7.42, -3.01, 12.54], [-3.21, 4.45, 12.6], [-9.53, -4.45, 12.6], [-0.0, 0.0, 14.34], [-8.45, -1.55, 14.39], [-4.29, 1.55, 14.39], [-2.14, 3.01, 14.44], [-9.47, -4.54, 16.18], [-3.27, 4.54, 16.18], [-7.42, -3.01, 16.24], [-0.0, 0.0, 18.06], [-4.32, 1.53, 18.12], [-8.42, -1.53, 18.12], [-3.19, 0.0, 19.85], [-3.24, 4.56, 19.9], [-1.04, 1.46, 19.9], [-5.33, 3.01, 19.96], [-8.49, -1.44, 21.69], [-4.26, 1.44, 21.69], [-4.28, 6.02, 21.75], [-3.18, 0.02, 23.55], [-1.07, 1.45, 23.66], [-11.68, -1.47, 23.68], [-2.14, 2.99, 25.41], [-4.23, 1.48, 25.45], [-8.51, -1.49, 25.41], [-0.02, -0.01, 25.46], [-11.53, -1.42, 27.34], [-1.2, 1.44, 27.22], [-9.49, 0.12, 27.07], [-4.23, -3.0, 7.33], [-2.26, -1.59, 7.06], [-10.48, 1.59, 7.07], [-5.33, 3.01, 8.8], [-7.46, 1.5, 8.93], [-5.29, -1.5, 8.93], [-3.19, 0.0, 8.84], [-6.33, -4.45, 10.67], [-6.41, 4.45, 10.67], [-4.23, -3.01, 10.78], [-5.33, 3.01, 12.54], [-5.3, -1.57, 12.6], [-7.44, 1.57, 12.6], [-6.37, 0.0, 14.34], [-6.36, 4.47, 14.39], [-6.38, -4.47, 14.39], [-8.51, 3.01, 14.44], [-7.38, 1.48, 16.18], [-5.36, -1.48, 16.18], [-5.33, 3.01, 16.24], [-6.37, 0.0, 18.06], [-6.41, -4.49, 18.12], [-6.33, 4.49, 18.12], [-9.56, 0.0, 19.85], [-5.33, -1.46, 19.9], [-7.41, 1.46, 19.9], [-7.42, -3.01, 19.96], [-2.12, -1.44, 21.69], [-10.63, 1.44, 21.69], [-6.37, 0.0, 21.75], [-9.56, -0.02, 23.53], [-7.45, 1.44, 23.61], [-5.28, -1.43, 23.6], [-4.21, -2.98, 25.3], [-10.59, 1.5, 25.33], [-2.18, -1.46, 25.4], [-6.35, 0.0, 25.4], [-5.36, -1.58, 27.11], [-7.39, 1.59, 27.22], [-3.29, -0.05, 27.25], [-2.13, 2.54, 40.94], [-8.16, -2.38, 40.36], [-4.43, 3.51, 39.84], [-10.43, -1.42, 39.8], [-1.61, -0.42, 39.5], [-11.85, 0.48, 38.87], [-1.73, 2.02, 38.43], [-7.73, -3.14, 38.04], [-3.19, 3.99, 37.73], [-9.08, -1.07, 37.38], [-5.43, 4.99, 36.91], [-11.27, -0.06, 36.47], [-2.49, 1.01, 36.19], [-8.51, -4.15, 35.79], [-2.72, 3.4, 35.32], [-8.73, -1.74, 34.92], [-4.22, 5.36, 34.64], [-10.09, 0.32, 34.24], [-2.14, 0.34, 33.75], [-8.01, -4.7, 33.39], [-3.48, 2.41, 33.08], [-9.48, -2.76, 32.67], [-3.72, 4.81, 32.19], [-9.71, -0.34, 31.83], [-0.9, 0.76, 31.47], [-6.78, -4.26, 31.26], [-3.11, 1.72, 30.7], [-9.03, -3.32, 30.11], [-4.46, 3.65, 29.85], [-10.56, -1.31, 29.68], [-0.3, 0.09, 29.04], [-6.55, -4.49, 28.86], [-6.36, -0.46, 40.94], [-3.93, 0.63, 40.36], [-8.66, 0.51, 39.84], [-6.2, 1.59, 39.8], [-5.84, -3.43, 39.5], [-7.62, 3.49, 38.87], [-5.96, -0.99, 38.43], [-3.5, -0.14, 38.04], [-7.42, 0.98, 37.73], [-4.85, 1.94, 37.38], [-9.66, 1.98, 36.91], [-7.04, 2.95, 36.47], [-6.72, -2.0, 36.19], [-4.28, -1.14, 35.79], [-6.95, 0.39, 35.32], [-4.5, 1.27, 34.92], [-8.45, 2.36, 34.64], [-5.86, 3.33, 34.24], [-6.36, -2.66, 33.75], [-3.77, -1.69, 33.36], [-7.7, -0.6, 33.07], [-5.24, 0.25, 32.64], [-7.95, 1.81, 32.17], [-5.48, 2.67, 31.79], [-5.13, -2.23, 31.45], [-2.55, -1.26, 31.17], [-7.37, -1.29, 30.66], [-4.76, -0.29, 30.05], [-8.8, 0.69, 29.88], [-6.31, 1.68, 29.57], [-4.48, -2.88, 28.98], [-6.4, 4.16, 28.74]], "relaxed_positions_A": [[-10.6, -3.0, 7.33], [-8.63, -1.59, 7.06], [-4.11, 1.59, 7.07], [-7.42, -3.01, 8.8], [-1.09, 1.5, 8.93], [-11.66, -1.5, 8.93], [-9.56, 0.0, 8.84], [-4.24, 1.57, 10.67], [-8.5, -1.57, 10.67], [-2.14, 3.01, 10.78], [-7.42, -3.01, 12.54], [-3.21, 4.45, 12.6], [-9.53, -4.45, 12.6], [0.0, 0.0, 14.34], [-8.45, -1.55, 14.39], [-4.29, 1.55, 14.39], [-2.14, 3.01, 14.44], [-9.47, -4.54, 16.18], [-3.27, 4.54, 16.18], [-7.42, -3.01, 16.24], [0.0, 0.0, 18.06], [-4.32, 1.53, 18.12], [-8.42, -1.53, 18.12], [-3.19, 0.0, 19.85], [-3.24, 4.56, 19.9], [-1.04, 1.46, 19.9], [-5.33, 3.01, 19.96], [-8.49, -1.44, 21.69], [-4.26, 1.44, 21.69], [-4.28, 6.02, 21.75], [-3.17, 0.02, 23.56], [-1.06, 1.44, 23.65], [-11.67, -1.47, 23.65], [-2.12, 3.0, 25.41], [-4.22, 1.49, 25.42], [-8.49, -1.49, 25.39], [0.01, -0.03, 25.47], [-11.51, -1.42, 27.31], [-1.19, 1.44, 27.2], [-9.46, 0.11, 27.08], [-4.23, -3.0, 7.33], [-2.26, -1.59, 7.06], [-10.48, 1.59, 7.07], [-5.33, 3.01, 8.8], [-7.46, 1.5, 8.93], [-5.29, -1.5, 8.93], [-3.19, 0.0, 8.84], [-6.33, -4.45, 10.67], [-6.41, 4.45, 10.67], [-4.23, -3.01, 10.78], [-5.33, 3.01, 12.54], [-5.3, -1.57, 12.6], [-7.44, 1.57, 12.6], [-6.37, 0.0, 14.34], [-6.36, 4.47, 14.39], [-6.38, -4.47, 14.39], [-8.51, 3.01, 14.44], [-7.38, 1.48, 16.18], [-5.36, -1.48, 16.18], [-5.33, 3.01, 16.24], [-6.37, 0.0, 18.06], [-6.41, -4.49, 18.12], [-6.33, 4.49, 18.12], [-9.56, 0.0, 19.85], [-5.33, -1.46, 19.9], [-7.41, 1.46, 19.9], [-7.42, -3.01, 19.96], [-2.12, -1.44, 21.69], [-10.63, 1.44, 21.69], [-6.37, 0.0, 21.75], [-9.55, -0.03, 23.54], [-7.45, 1.44, 23.59], [-5.27, -1.44, 23.58], [-4.19, -3.0, 25.32], [-10.57, 1.49, 25.33], [-2.17, -1.45, 25.39], [-6.34, -0.0, 25.39], [-5.34, -1.57, 27.09], [-7.37, 1.57, 27.2], [-3.28, -0.03, 27.22], [-2.15, 2.53, 41.0], [-8.17, -2.4, 40.42], [-4.45, 3.5, 39.89], [-10.45, -1.43, 39.86], [-1.62, -0.44, 39.56], [-11.86, 0.47, 38.93], [-1.75, 2.0, 38.49], [-7.74, -3.16, 38.1], [-3.2, 3.97, 37.79], [-9.09, -1.09, 37.44], [-5.44, 4.97, 36.97], [-11.28, -0.08, 36.53], [-2.51, 0.99, 36.25], [-8.52, -4.16, 35.85], [-2.73, 3.38, 35.38], [-8.74, -1.76, 34.98], [-4.24, 5.35, 34.7], [-10.1, 0.3, 34.3], [-2.16, 0.33, 33.79], [-8.04, -4.71, 33.42], [-3.52, 2.41, 33.14], [-9.51, -2.74, 32.71], [-3.74, 4.82, 32.22], [-9.74, -0.31, 31.87], [-0.93, 0.79, 31.5], [-6.8, -4.22, 31.27], [-3.15, 1.73, 30.74], [-9.08, -3.29, 30.13], [-4.49, 3.66, 29.87], [-10.63, -1.27, 29.69], [-0.36, 0.12, 29.08], [-6.56, -4.51, 28.87], [-6.38, -0.48, 41.0], [-3.94, 0.61, 40.42], [-8.68, 0.49, 39.89], [-6.22, 1.58, 39.86], [-5.85, -3.45, 39.56], [-7.63, 3.47, 38.93], [-5.98, -1.01, 38.49], [-3.51, -0.15, 38.1], [-7.43, 0.97, 37.79], [-4.86, 1.92, 37.44], [-9.67, 1.96, 36.97], [-7.05, 2.93, 36.53], [-6.74, -2.02, 36.25], [-4.29, -1.16, 35.85], [-6.96, 0.37, 35.38], [-4.51, 1.25, 34.98], [-8.47, 2.34, 34.7], [-5.87, 3.31, 34.3], [-6.38, -2.68, 33.79], [-3.79, -1.7, 33.4], [-7.74, -0.6, 33.13], [-5.27, 0.27, 32.69], [-7.97, 1.82, 32.22], [-5.51, 2.69, 31.83], [-5.15, -2.21, 31.48], [-2.57, -1.22, 31.21], [-7.4, -1.27, 30.71], [-4.83, -0.27, 30.09], [-8.82, 0.71, 29.9], [-6.38, 1.71, 29.6], [-4.54, -2.84, 29.02], [-6.43, 4.18, 28.78]], "largest_force_eV_per_A": 0.031}, "run_times": ["structure search with the learned potential PET-MAD and D3 (144 atoms): 248 s on 16 vCPUs (AMD EPYC).", "r²SCAN+rVV10 potentials and edges of a bulk crystal in our DFT code (20 atoms): 6 s on 16 vCPUs (AMD EPYC).", "HSE06 band edges of a bulk crystal in our DFT code (20 atoms): 10 s on 60 vCPUs (AMD EPYC).", "r²SCAN+rVV10 relaxation of a slab in our DFT code, 5 runs (64 to 144 atoms): 18 to 278 s each on 16 vCPUs (AMD EPYC, Intel Xeon).", "r²SCAN+rVV10 single point of a slab in our DFT code, 5 runs (64 to 144 atoms): 58 to 354 s each on 16 vCPUs (AMD EPYC, Intel Xeon)."]}